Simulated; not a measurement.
{"material": "P4₂/mnm MgF₂(110) on Fd-3m Si(110)", "family": "junctions of semiconductors and insulators", "design": {"substrate": "Si", "film": "MgF2", "fit": 1}, "method": "One abrupt interface between two stoichiometric slabs in vacuum, at 0 K, with the film strained to the substrate. Indices are on the axes of each space group's standard setting. Each crystal was relaxed beforehand in r²SCAN+rVV10 in VASP. The learned potential PET-MAD ranked its faces and endings, and with D3 chose the arrangement, and but for magnetic metals and some other magnets set the film's thinning and inner displacements and each slab's far face, which DFT holds as they are. r²SCAN+rVV10 in our DFT code (PAW, 480 eV, dipole correction) relaxed up to 6 Å on each side of the interface, and the same atoms of each slab alone, for up to three pairs of endings. The values are those of the pair with the highest work of separation less the cost of its two cuts, which is the potential's less what the bare slabs gain in DFT. Band edges are those of the unstrained bulk crystals in HSE06, plus any spin–orbit shift from r²SCAN in VASP, lined up by the atoms' potentials in each slab's middle, and followed to the interface along any field there.", "check_against_measurements": {"summary": "The valence offsets were compared with published measurements on 103 pairs, whatever face was measured, and the conduction offsets on 40, many of them derived from measured gaps. They were 0.91 and 0.93 eV off (root mean square). Half of the valence offsets were within 0.38 eV, but 19 missed by over 1 eV, and the worst by 3.9 eV. Sorted afterwards, those with a face that is said to be made neutral by a partly filled plane, or with a warning of a field, did no better than predicting no change, and those with a gap of over 6 eV were about 1.2 eV off. The work and the dipole are unchecked. About a fifth of the library was added after this comparison: most of its magnets, ordered alloys and semimetals, every crystal of over 24 atoms, and those with Pr, Nd or a noble gas.", "properties": {"valence offset": {"bar": "missed, with a mean error in a change of 0.92 eV, against a bar of 0.35 and 1.76 for predicting no change", "least_change_taken_as_resolved": "0.95 eV"}, "conduction offset": {"bar": "missed, with a mean error in a change of 0.70 eV, against a bar of 0.35 and 1.42 for predicting no change", "least_change_taken_as_resolved": "0.95 eV"}}}, "known_limit": "Our DFT code often warns that a k-mesh, which is shifted off Γ, lacks the crystal's symmetry. For 107 bulk crystals with that warning, the HSE06 gaps were within 0.1 eV of VASP's. Its effect on the slabs is untested.", "warnings": ["Nothing tests how far the two crystals would react in time, or whether this interface could be grown. Other faces, endings or oxygen contents can give very different values."], "caution": "Some of these results are doubtful; see the notes after them.", "substrate": {"formula": "Si", "space_group": "Fd-3m", "lattice_lengths_A": [5.431, 5.431, 5.431], "face": "(110)", "cells_in_the_ending": 1, "outer_planes_before_relaxing": "Si₂, Si₂ at 1.9 Å", "hse06_gap_eV": 1.12, "r2scan_rvv10_gap_without_spin_orbit_coupling_eV": 0.72, "spin_orbit_coupling_included": false, "bare_ionisation_energy_eV": 5.51, "bare_electron_affinity_eV": 4.39}, "film": {"formula": "MgF2", "space_group": "P4_2/mnm", "lattice_lengths_A": [4.586, 4.586, 3.027], "face": "(110)", "cells_in_the_ending": 1, "outer_planes_before_relaxing": "F, Mg₂F₂ at 1.3 Å, F at 2.6 Å", "on_the_relaxed_bare_face": "each element's outermost atom lies at a depth of 0.0 Å for F and 1.1 Å for Mg", "note": "The lattice lengths are the unstrained crystal's, and the bare levels the strained film's.", "hse06_gap_eV": 9.63, "r2scan_rvv10_gap_without_spin_orbit_coupling_eV": 8.14, "spin_orbit_coupling_included": false, "bare_ionisation_energy_eV": 11.11, "bare_electron_affinity_eV": 1.47}, "fit": "3 cells of MgF₂(110) on 3 of Si(110), with [1-10] along [1-1-2], in 62.6 Å² and 186 atoms; the film is strained by +3.6% and +2.5% in the plane and −1.1% along its normal", "values": {"valence_offset_eV": -6.03, "conduction_offset_eV": 2.49, "work_of_separation_J_per_m2": 0.83, "shortest_distance_across_A": 1.79, "interface_dipole_eV": -0.43, "alignment": "straddling (type I), with the lower conduction edge in Si and the higher valence edge in Si"}, "standard_errors": {}, "definitions": {"valence_offset_eV": "The film's valence edge less the substrate's.", "conduction_offset_eV": "The film's conduction edge less the substrate's.", "work_of_separation_J_per_m2": "The energy to part the interface into two relaxed slabs, with the film still strained.", "shortest_distance_across_A": "The shortest distance between an atom of the substrate and one of the film.", "interface_dipole_eV": "How far joining raises the film's levels against the substrate's, from where a common vacuum level puts them."}, "search": ["the learned potential PET-MAD, with D3's dispersion, relaxed 32 placings, and has a work of separation of 0.90 J/m² for this one", "Si ends, before relaxing and in one cell of its face, in Si₂, Si₂ at 1.9 Å", "MgF₂ ends, before relaxing and in one cell of its face, in F, Mg₂F₂ at 1.3 Å, F at 2.6 Å", "the far face of Si, away from the interface, is capped with hydrogen, which the count of atoms includes"], "other_endings": [], "bonding": "shortest distance across 1.79 Å (F–Si, the film's atom first); contacts within 1.17 times their covalent radii and 0.7 Å of both atoms' shortest: F–Si 3.2 per nm² at 1.79–1.80 Å, Mg–Si 4.8 per nm² at 2.76–2.88 Å", "structure": {"cell_A": [[3.84, 5.431, 0.0], [-7.681, 5.431, 0.0], [0.0, 0.0, 56.0]], "symbols": "Si Si Si Si Si Si Si Si Si Si Si Si Si Si Si Si Si Si Si Si Si Si Si Si H H Si Si Si Si Si Si Si Si Si Si Si Si Si Si Si Si Si Si Si Si Si Si Si Si H H Si Si Si Si Si Si Si Si Si Si Si Si Si Si Si Si Si Si Si Si Si Si Si Si H H F Mg Mg F F F F Mg Mg F F F F Mg Mg F F F F Mg Mg F F F F Mg Mg F F F F Mg Mg F F F F Mg Mg F F F F Mg Mg F F F F Mg Mg F F F F Mg Mg F F F F Mg Mg F F F F Mg Mg F F F F Mg Mg F F F F Mg Mg F F F F Mg Mg F F F F Mg Mg F F F F Mg Mg F F F F Mg Mg F F F", "substrate_atoms": 78, "positions_from_the_learned_potential_A": [[-3.83, 6.79, 7.95], [-1.91, 5.45, 7.95], [-5.75, 4.08, 9.85], [-3.83, 8.15, 9.85], [-3.84, 6.79, 11.77], [-1.92, 5.44, 11.77], [-1.92, 9.5, 13.68], [-3.84, 8.15, 13.68], [-3.84, 6.79, 15.6], [-1.92, 5.43, 15.6], [-5.76, 4.07, 17.52], [-3.84, 8.15, 17.52], [-3.84, 6.79, 19.44], [-1.92, 5.43, 19.44], [-1.92, 9.5, 21.36], [-3.84, 8.15, 21.36], [-3.84, 6.79, 23.28], [-1.92, 5.43, 23.28], [-5.77, 4.08, 25.19], [-3.84, 8.14, 25.19], [-3.86, 6.79, 27.12], [-1.97, 5.42, 27.14], [-1.84, 9.21, 28.75], [-3.93, 8.42, 28.77], [-3.83, 7.65, 6.74], [-1.91, 4.58, 6.74], [0.01, 1.35, 7.95], [-5.75, 5.45, 7.95], [1.93, 4.08, 9.85], [0.01, 2.72, 9.85], [0.0, 1.36, 11.77], [-5.76, 5.44, 11.77], [1.92, 4.07, 13.68], [0.0, 2.72, 13.68], [0.0, 1.36, 15.6], [-5.76, 5.43, 15.6], [1.92, 4.07, 17.52], [0.0, 2.72, 17.52], [-0.0, 1.36, 19.44], [-5.76, 5.43, 19.44], [1.92, 4.07, 21.36], [0.0, 2.72, 21.36], [0.0, 1.36, 23.28], [-5.76, 5.43, 23.28], [1.94, 4.07, 25.19], [0.02, 2.72, 25.21], [0.03, 1.36, 27.15], [-5.75, 5.43, 27.12], [1.94, 4.41, 29.16], [0.12, 2.94, 28.9], [0.01, 2.22, 6.74], [-5.75, 4.58, 6.74], [0.01, 6.79, 7.95], [1.93, 5.45, 7.95], [-1.91, 4.08, 9.85], [-3.83, 2.72, 9.85], [0.0, 6.79, 11.77], [1.92, 5.44, 11.77], [-1.92, 4.07, 13.68], [0.0, 8.15, 13.68], [-0.0, 6.79, 15.6], [1.92, 5.43, 15.6], [-1.92, 4.07, 17.52], [-3.84, 2.72, 17.52], [-0.0, 6.79, 19.44], [1.92, 5.43, 19.44], [-1.92, 4.07, 21.36], [-3.84, 2.72, 21.36], [0.0, 6.79, 23.28], [1.92, 5.43, 23.28], [-1.94, 4.06, 25.21], [-0.03, 8.14, 25.19], [-0.02, 6.75, 27.08], [1.92, 5.46, 27.08], [-2.06, 3.84, 28.9], [-0.03, 7.79, 29.16], [0.01, 7.65, 6.74], [1.93, 4.58, 6.74], [-0.34, 7.02, 49.26], [-2.26, 4.3, 47.91], [-1.62, 7.92, 48.15], [-4.25, 4.19, 48.1], [-2.82, 6.21, 48.11], [-0.35, 7.02, 46.76], [-2.26, 4.3, 46.0], [-0.34, 7.02, 44.8], [-3.54, 5.21, 44.73], [-2.38, 6.85, 44.77], [-4.7, 3.56, 44.77], [-2.26, 4.3, 43.5], [-0.34, 7.01, 42.8], [-2.26, 4.3, 41.55], [-1.62, 7.92, 41.55], [-4.3, 4.14, 41.55], [-2.79, 6.27, 41.55], [-0.34, 7.02, 40.29], [-2.26, 4.3, 39.59], [-0.34, 7.02, 38.34], [-3.54, 5.21, 38.34], [-2.38, 6.86, 38.34], [-4.71, 3.55, 38.34], [-2.26, 4.3, 37.08], [-0.34, 7.01, 36.38], [-2.27, 4.31, 35.14], [-1.62, 7.92, 35.14], [-4.29, 4.14, 35.12], [-2.78, 6.27, 35.11], [-0.34, 7.02, 33.84], [-2.31, 4.34, 33.12], [-0.32, 7.05, 31.87], [-3.59, 5.29, 31.91], [-2.35, 6.89, 31.85], [-4.71, 3.6, 31.94], [-2.1, 4.5, 30.55], [-2.9, 8.83, 49.26], [-4.82, 6.11, 47.91], [-4.18, 9.73, 48.15], [-6.82, 6.0, 48.1], [-5.38, 8.03, 48.11], [-2.91, 8.83, 46.76], [-4.82, 6.11, 46.0], [-2.9, 8.83, 44.8], [-6.1, 7.02, 44.73], [-4.94, 8.66, 44.77], [-7.26, 5.37, 44.77], [-4.82, 6.11, 43.5], [-2.9, 8.83, 42.8], [-4.82, 6.11, 41.55], [-4.18, 9.73, 41.55], [-6.86, 5.95, 41.55], [-5.35, 8.08, 41.55], [-2.9, 8.83, 40.29], [-4.82, 6.11, 39.59], [-2.9, 8.83, 38.34], [-6.1, 7.02, 38.34], [-4.94, 8.67, 38.34], [-7.27, 5.36, 38.34], [-4.82, 6.11, 37.08], [-2.9, 8.83, 36.38], [-4.82, 6.11, 35.16], [-4.18, 9.73, 35.14], [-6.86, 5.95, 35.11], [-5.35, 8.08, 35.12], [-2.9, 8.82, 33.86], [-4.82, 6.11, 33.22], [-2.9, 8.83, 31.92], [-6.05, 6.93, 31.92], [-4.93, 8.62, 31.95], [-7.28, 5.32, 31.85], [-4.82, 6.11, 30.69], [2.22, 5.21, 49.26], [0.3, 2.49, 47.91], [0.94, 6.11, 48.15], [-1.69, 2.38, 48.1], [-0.26, 4.4, 48.11], [2.21, 5.21, 46.76], [0.3, 2.49, 46.0], [2.22, 5.21, 44.8], [-0.98, 3.4, 44.73], [0.18, 5.04, 44.77], [-2.14, 1.75, 44.77], [0.3, 2.49, 43.5], [2.22, 5.2, 42.8], [0.3, 2.49, 41.55], [0.94, 6.11, 41.55], [-1.74, 2.33, 41.55], [-0.23, 4.46, 41.55], [2.22, 5.21, 40.29], [0.3, 2.49, 39.59], [2.22, 5.21, 38.34], [-0.98, 3.4, 38.34], [0.18, 5.05, 38.34], [-2.15, 1.74, 38.34], [0.3, 2.49, 37.08], [2.22, 5.2, 36.38], [0.31, 2.48, 35.14], [0.94, 6.11, 35.12], [-1.73, 2.34, 35.06], [-0.23, 4.45, 35.05], [2.22, 5.2, 33.84], [0.35, 2.45, 33.13], [2.2, 5.17, 31.86], [-0.98, 3.39, 32.08], [0.15, 5.03, 31.92], [-2.11, 1.76, 31.92], [0.15, 2.29, 30.56]], "relaxed_positions_A": [[-3.83, 6.79, 7.95], [-1.91, 5.45, 7.95], [-5.75, 4.08, 9.85], [-3.83, 8.15, 9.85], [-3.84, 6.79, 11.77], [-1.92, 5.44, 11.77], [-1.92, 9.5, 13.68], [-3.84, 8.15, 13.68], [-3.84, 6.79, 15.6], [-1.92, 5.43, 15.6], [-5.76, 4.07, 17.52], [-3.84, 8.15, 17.52], [-3.84, 6.79, 19.44], [-1.92, 5.43, 19.44], [-1.92, 9.5, 21.36], [-3.84, 8.15, 21.36], [-3.84, 6.79, 23.28], [-1.92, 5.43, 23.28], [-5.75, 4.1, 25.21], [-3.81, 8.15, 25.21], [-3.76, 6.89, 27.2], [-1.95, 5.4, 27.13], [-1.9, 9.19, 28.54], [-3.88, 8.25, 29.12], [-3.83, 7.65, 6.74], [-1.91, 4.58, 6.74], [0.01, 1.35, 7.95], [-5.75, 5.45, 7.95], [1.93, 4.08, 9.85], [0.01, 2.72, 9.85], [0.0, 1.36, 11.77], [-5.76, 5.44, 11.77], [1.92, 4.07, 13.68], [0.0, 2.72, 13.68], [0.0, 1.36, 15.6], [-5.76, 5.43, 15.6], [1.92, 4.07, 17.52], [0.0, 2.72, 17.52], [0.0, 1.36, 19.44], [-5.76, 5.43, 19.44], [1.92, 4.07, 21.36], [0.0, 2.72, 21.36], [0.0, 1.36, 23.28], [-5.76, 5.43, 23.28], [1.94, 4.07, 25.2], [0.01, 2.73, 25.21], [0.02, 1.36, 27.14], [-5.68, 5.55, 27.11], [1.97, 4.33, 29.15], [0.11, 2.93, 28.89], [0.01, 2.22, 6.74], [-5.75, 4.58, 6.74], [0.01, 6.79, 7.95], [1.93, 5.45, 7.95], [-1.91, 4.08, 9.85], [-3.83, 2.72, 9.85], [0.0, 6.79, 11.77], [1.92, 5.44, 11.77], [-1.92, 4.07, 13.68], [0.0, 8.15, 13.68], [0.0, 6.79, 15.6], [1.92, 5.43, 15.6], [-1.92, 4.07, 17.52], [-3.84, 2.72, 17.52], [0.0, 6.79, 19.44], [1.92, 5.43, 19.44], [-1.92, 4.07, 21.36], [-3.84, 2.72, 21.36], [0.0, 6.79, 23.28], [1.92, 5.43, 23.28], [-1.94, 4.05, 25.2], [-0.03, 8.13, 25.19], [-0.01, 6.72, 27.06], [1.93, 5.43, 27.11], [-2.09, 3.79, 28.86], [-0.11, 7.8, 29.13], [0.01, 7.65, 6.74], [1.93, 4.58, 6.74], [-0.46, 6.87, 49.23], [-2.37, 4.15, 47.88], [-1.74, 7.77, 48.12], [-4.37, 4.04, 48.07], [-2.94, 6.07, 48.07], [-0.46, 6.87, 46.72], [-2.37, 4.15, 45.97], [-0.46, 6.87, 44.77], [-3.65, 5.06, 44.69], [-2.49, 6.7, 44.74], [-4.82, 3.42, 44.73], [-2.38, 4.15, 43.47], [-0.46, 6.87, 42.77], [-2.38, 4.15, 41.51], [-1.74, 7.77, 41.51], [-4.41, 4.0, 41.51], [-2.9, 6.12, 41.51], [-0.46, 6.87, 40.26], [-2.38, 4.15, 39.56], [-0.46, 6.87, 38.3], [-3.66, 5.06, 38.3], [-2.49, 6.71, 38.31], [-4.82, 3.41, 38.31], [-2.38, 4.15, 37.05], [-0.46, 6.87, 36.35], [-2.4, 4.14, 35.09], [-1.74, 7.76, 35.08], [-4.42, 3.98, 35.11], [-2.9, 6.1, 35.09], [-0.46, 6.85, 33.82], [-2.45, 4.12, 33.1], [-0.47, 6.87, 31.83], [-3.75, 5.06, 31.87], [-2.49, 6.65, 31.93], [-4.88, 3.38, 31.96], [-2.19, 4.41, 30.54], [-3.02, 8.68, 49.23], [-4.93, 5.96, 47.88], [-4.3, 9.58, 48.12], [-6.93, 5.85, 48.07], [-5.5, 7.88, 48.07], [-3.02, 8.68, 46.72], [-4.93, 5.96, 45.97], [-3.02, 8.68, 44.77], [-6.21, 6.87, 44.69], [-5.05, 8.51, 44.74], [-7.38, 5.23, 44.73], [-4.94, 5.96, 43.47], [-3.02, 8.68, 42.77], [-4.94, 5.97, 41.51], [-4.3, 9.58, 41.51], [-6.97, 5.81, 41.51], [-5.46, 7.93, 41.51], [-3.02, 8.68, 40.26], [-4.94, 5.96, 39.56], [-3.02, 8.68, 38.3], [-6.22, 6.87, 38.3], [-5.05, 8.52, 38.31], [-7.38, 5.22, 38.31], [-4.94, 5.96, 37.05], [-3.02, 8.68, 36.35], [-4.94, 5.95, 35.11], [-4.31, 9.57, 35.08], [-6.98, 5.79, 35.1], [-5.48, 7.92, 35.11], [-3.04, 8.64, 33.84], [-4.96, 5.92, 33.18], [-3.09, 8.58, 31.87], [-6.22, 6.72, 31.88], [-5.15, 8.42, 32.02], [-7.44, 5.12, 31.88], [-5.07, 5.77, 30.66], [2.1, 5.06, 49.23], [0.19, 2.34, 47.88], [0.82, 5.96, 48.12], [-1.81, 2.23, 48.07], [-0.38, 4.26, 48.07], [2.1, 5.06, 46.72], [0.19, 2.34, 45.97], [2.1, 5.06, 44.77], [-1.09, 3.25, 44.69], [0.07, 4.89, 44.74], [-2.26, 1.61, 44.73], [0.18, 2.34, 43.47], [2.1, 5.06, 42.77], [0.18, 2.34, 41.51], [0.82, 5.96, 41.51], [-1.85, 2.19, 41.51], [-0.34, 4.31, 41.51], [2.1, 5.06, 40.26], [0.18, 2.34, 39.56], [2.1, 5.06, 38.3], [-1.1, 3.25, 38.3], [0.07, 4.9, 38.31], [-2.26, 1.6, 38.31], [0.18, 2.34, 37.05], [2.1, 5.06, 36.35], [0.18, 2.32, 35.09], [0.82, 5.95, 35.07], [-1.85, 2.18, 35.07], [-0.36, 4.29, 35.04], [2.09, 5.05, 33.82], [0.17, 2.26, 33.1], [2.06, 5.0, 31.83], [-1.11, 3.22, 31.99], [0.02, 4.87, 31.93], [-2.26, 1.59, 31.89], [0.08, 2.18, 30.52]], "largest_force_eV_per_A": 0.04}, "notes_on_the_results": {"warnings": ["Alone, the slab of Si has states deep in its gap, as a face that isn't fully reconstructed does. Its bare levels, the dipole and the work may therefore be far from a real surface's, and so may the line-up where the crystals hardly bond."]}, "run_times": ["structure search with the learned potential PET-MAD and D3 (186 atoms): 289 s on 16 vCPUs (AMD EPYC).", "r²SCAN+rVV10 potentials and edges of a bulk crystal in our DFT code, 2 runs (2 to 6 atoms): 3 to 5 s each on 16 vCPUs (AMD EPYC, Intel Xeon).", "HSE06 band edges of a bulk crystal in our DFT code, 2 runs (2 to 6 atoms): 5 to 6 s each on 16 vCPUs (Intel Xeon).", "r²SCAN+rVV10 relaxation of a slab in our DFT code, 3 runs (78 to 186 atoms): 79 to 1,045 s each on 16 vCPUs (AMD EPYC).", "r²SCAN+rVV10 single point of a slab in our DFT code, 3 runs (78 to 186 atoms): 19 to 195 s each on 16 vCPUs (AMD EPYC)."]}